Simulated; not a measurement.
{"material": "Pnma BaCu₂S₂(001) on P-3m1 SrMg₂Bi₂(0001)", "family": "junctions of semiconductors and insulators", "design": {"substrate": "SrMg2Bi2", "film": "BaCu2S2", "fit": 1}, "method": "One abrupt interface between two stoichiometric slabs in vacuum, at 0 K, with the film strained to the substrate. Indices are on the axes of each space group's standard setting. Each crystal was relaxed beforehand in r²SCAN+rVV10 in VASP. The learned potential PET-MAD ranked its faces and endings, and with D3 chose the arrangement, and but for magnetic metals and some other magnets set the film's thinning and inner displacements and each slab's far face, which DFT holds as they are. r²SCAN+rVV10 in our DFT code (PAW, 480 eV, dipole correction) relaxed up to 6 Å on each side of the interface, and the same atoms of each slab alone, for up to three pairs of endings. The values are those of the pair with the highest work of separation less the cost of its two cuts, which is the potential's less what the bare slabs gain in DFT. Band edges are those of the unstrained bulk crystals in HSE06, plus any spin–orbit shift, lined up by the atoms' potentials in each slab's middle, and followed to the interface along any field there. The spin–orbit shifts of SrMg₂Bi₂ are HSE06's own, on that build. They're how far the whole zone's edges move, against the mean potential, when the coupling is turned on. The spin–orbit shifts of BaCu₂S₂ are from r²SCAN in VASP.", "check_against_measurements": {"summary": "The valence offsets were compared with published measurements on 103 pairs, whatever face was measured, and the conduction offsets on 40, many of them derived from measured gaps. They were 0.91 and 0.93 eV off (root mean square). Half of the valence offsets were within 0.38 eV, but 19 missed by over 1 eV, and the worst by 3.9 eV. Sorted afterwards, those with a face that is said to be made neutral by a partly filled plane, or with a warning of a field, did no better than predicting no change, and those with a gap of over 6 eV were about 1.2 eV off. The work and the dipole are unchecked. About a fifth of the library was added after this comparison: most of its magnets, ordered alloys and semimetals, every crystal of over 24 atoms, and those with Pr, Nd or a noble gas.", "properties": {"valence offset": {"bar": "missed, with a mean error in a change of 0.92 eV, against a bar of 0.35 and 1.76 for predicting no change", "least_change_taken_as_resolved": "0.95 eV"}, "conduction offset": {"bar": "missed, with a mean error in a change of 0.70 eV, against a bar of 0.35 and 1.42 for predicting no change", "least_change_taken_as_resolved": "0.95 eV"}}}, "warnings": ["Nothing tests how far the two crystals would react in time, or whether this interface could be grown. Other faces, endings or oxygen contents can give very different values."], "caution": "Some of these results are doubtful; see the notes after them.", "substrate": {"formula": "SrMg2Bi2", "space_group": "P-3m1", "lattice_lengths_A": [4.796, 4.796, 7.939], "face": "(0001)", "cells_in_the_ending": 1, "outer_planes_before_relaxing": "Mg, Bi at 1.0 Å, Sr at 3.0 Å", "on_the_relaxed_bare_face": "each element's outermost atom lies at a depth of 0.0 Å for Mg, 0.6 Å for Bi and 2.7 Å for Sr", "hse06_gap_eV": 0.48, "r2scan_rvv10_gap_without_spin_orbit_coupling_eV": 1.14, "spin_orbit_coupling_included": true, "bare_ionisation_energy_eV": 3.39, "bare_electron_affinity_eV": 2.91}, "film": {"formula": "BaCu2S2", "space_group": "Pnma", "lattice_lengths_A": [9.189, 4.003, 10.32], "face": "(001)", "cells_in_the_ending": 1, "outer_planes_before_relaxing": "Cu, CuS at 0.7 Å, CuS at 1.6 Å, Cu at 2.3 Å", "on_the_relaxed_bare_face": "each element's outermost atom lies at a depth of 0.0 Å for S, 0.4 Å for Cu and 2.8 Å for Ba", "note": "The lattice lengths are the unstrained crystal's, and the bare levels the strained film's.", "hse06_gap_eV": 2.03, "r2scan_rvv10_gap_without_spin_orbit_coupling_eV": 1.29, "spin_orbit_coupling_included": true, "bare_ionisation_energy_eV": 5.8, "bare_electron_affinity_eV": 3.77}, "fit": "2 cells of BaCu₂S₂(001) on 4 of SrMg₂Bi₂(0001), with [010] along [1-100], in 79.7 Å² and 160 atoms; the film is strained by +4.4% and +3.8% in the plane and −2.5% along its normal", "values": {"valence_offset_eV": -1.06, "conduction_offset_eV": 0.49, "work_of_separation_J_per_m2": 1.21, "shortest_distance_across_A": 2.46, "interface_dipole_eV": 1.35, "alignment": "straddling (type I), with the lower conduction edge in SrMg₂Bi₂ and the higher valence edge in SrMg₂Bi₂"}, "standard_errors": {}, "definitions": {"valence_offset_eV": "The film's valence edge less the substrate's.", "conduction_offset_eV": "The film's conduction edge less the substrate's.", "work_of_separation_J_per_m2": "The energy to part the interface into two relaxed slabs, with the film still strained.", "shortest_distance_across_A": "The shortest distance between an atom of the substrate and one of the film.", "interface_dipole_eV": "How far joining raises the film's levels against the substrate's, from where a common vacuum level puts them."}, "search": ["the learned potential PET-MAD, with D3's dispersion, relaxed 48 placings of 3 pairs of endings, and has a work of separation of 1.32 J/m² for this one", "SrMg₂Bi₂ ends, before relaxing and in one cell of its face, in Mg, Bi at 1.0 Å, Sr at 3.0 Å", "BaCu₂S₂ ends, before relaxing and in one cell of its face, in Cu, CuS at 0.7 Å, CuS at 1.6 Å, Cu at 2.3 Å"], "other_endings": ["in the same DFT with BaCu₂S₂ ending in BaS, Cu at 0.7 Å, CuS at 1.4 Å, CuS at 2.3 Å, which ranks 0.34 J/m² behind: valence offset −0.52 eV, conduction offset +1.03 eV, dipole +0.01 eV and work of separation 0.81 J/m², with a bare ionisation energy of 3.92 eV for BaCu₂S₂ and S–Mg nearest across (its joined cell's furthest atom, of Cu, moved 2.09 Å; less sure, for a rearranged joined cell and a rearranged bare slab)", "in the same DFT with BaCu₂S₂ ending in BaS, BaS at 1.7 Å, Cu at 2.3 Å, CuS at 3.0 Å, which ranks 0.51 J/m² behind: valence offset −0.75 eV, conduction offset +0.80 eV, dipole −0.85 eV and work of separation 0.71 J/m², with a bare ionisation energy of 3.28 eV for BaCu₂S₂ and S–Mg nearest across (its joined cell's furthest atom, of Cu, moved 0.85 Å)"], "bonding": "shortest distance across 2.46 Å (S–Mg, the film's atom first); contacts within 1.17 times their covalent radii and 0.7 Å of both atoms' shortest: S–Mg 5.0 per nm² at 2.46–2.60 Å, Cu–Bi 7.5 per nm² at 2.64–2.97 Å, Cu–Mg 10.0 per nm² at 2.67–3.04 Å", "structure": {"cell_A": [[0.0, 8.307, 0.0], [-9.592, 0.0, 0.0], [0.0, 0.0, 60.48]], "symbols": "Mg Bi Sr Bi Mg Mg Bi Sr Bi Mg Mg Bi Sr Bi Mg Mg Bi Sr Bi Mg Mg Bi Sr Bi Mg Mg Bi Sr Bi Mg Mg Bi Sr Bi Mg Mg Bi Sr Bi Mg Mg Bi Sr Bi Mg Mg Bi Sr Bi Mg Mg Bi Sr Bi Mg Mg Bi Sr Bi Mg S Ba Ba S Cu Cu S S Cu Cu S Ba Ba S Cu Cu S S Cu Cu S Ba Ba S Cu Cu S S Cu Cu S Ba Ba S Cu Cu S S Cu Cu S Ba Ba S Cu Cu S S Cu Cu S Ba Ba S Cu Cu S S Cu Cu S Ba Ba S Cu Cu S S Cu Cu S Ba Ba S Cu Cu S S Cu Cu S Ba Ba S Cu Cu S S Cu Cu S Ba Ba S Cu Cu S S Cu Cu", "substrate_atoms": 60, "positions_from_the_learned_potential_A": [[-2.4, 1.39, 6.69], [-4.8, 2.77, 7.26], [-4.79, 0.0, 9.39], [-2.4, 1.38, 11.42], [-4.8, 2.77, 12.38], [-2.4, 1.38, 14.37], [-4.8, 2.77, 15.33], [-4.8, 0.0, 17.34], [-2.4, 1.38, 19.36], [-4.8, 2.77, 20.32], [-2.4, 1.38, 22.31], [-4.8, 2.77, 23.27], [-4.8, 0.02, 25.35], [-2.19, 1.46, 26.95], [-4.32, 2.89, 28.3], [-4.8, 5.54, 6.69], [-7.19, 6.92, 7.26], [-7.19, 4.16, 9.39], [-4.8, 5.54, 11.42], [-7.19, 6.92, 12.38], [-4.8, 5.54, 14.37], [-7.19, 6.92, 15.33], [-7.19, 4.15, 17.34], [-4.8, 5.54, 19.36], [-7.19, 6.92, 20.32], [-4.8, 5.54, 22.31], [-7.19, 6.92, 23.27], [-7.24, 4.11, 25.39], [-5.09, 5.66, 27.48], [-7.89, 6.85, 28.72], [-7.2, 1.39, 6.69], [-0.0, 2.77, 7.26], [-9.59, 0.0, 9.39], [-7.19, 1.38, 11.42], [-0.0, 2.77, 12.38], [-7.19, 1.38, 14.37], [-0.0, 2.77, 15.33], [0.0, 0.0, 17.34], [-7.19, 1.38, 19.36], [-0.0, 2.77, 20.32], [-7.19, 1.38, 22.31], [-0.0, 2.77, 23.27], [-9.45, 8.28, 25.32], [-6.91, 1.31, 27.73], [-9.42, 2.74, 28.33], [-0.0, 5.54, 6.69], [-2.4, 6.92, 7.26], [-2.39, 4.16, 9.39], [-0.0, 5.54, 11.42], [-2.4, 6.92, 12.38], [-0.0, 5.54, 14.37], [-2.4, 6.92, 15.33], [-2.4, 4.15, 17.34], [-0.0, 5.54, 19.36], [-2.4, 6.92, 20.32], [-0.0, 5.54, 22.31], [-2.4, 6.92, 23.27], [-2.47, 4.21, 25.2], [-0.18, 5.46, 27.17], [-2.54, 7.11, 28.17], [-1.59, 4.33, 53.79], [-8.94, 2.25, 53.72], [-3.71, 2.25, 52.49], [-6.46, 4.34, 52.35], [-1.02, 4.33, 51.58], [-7.03, 2.27, 51.1], [-9.54, 2.26, 50.9], [-3.02, 4.33, 50.23], [-5.48, 4.31, 50.21], [-2.04, 2.26, 49.47], [-6.04, 2.25, 48.94], [-8.64, 4.34, 48.85], [-3.93, 4.34, 47.33], [-1.27, 2.24, 47.26], [-6.8, 2.28, 46.71], [-0.65, 4.28, 46.03], [-7.76, 4.33, 46.0], [-4.78, 2.23, 45.18], [-2.3, 2.29, 45.14], [-5.75, 4.29, 44.47], [-1.68, 4.32, 43.92], [-8.61, 2.23, 43.85], [-3.81, 2.22, 42.3], [-6.48, 4.32, 42.23], [-0.95, 4.29, 41.68], [-7.09, 2.27, 41.01], [-9.58, 2.23, 40.97], [-2.97, 4.33, 40.15], [-5.44, 4.27, 40.11], [-2.0, 2.27, 39.44], [-6.07, 2.25, 38.89], [-8.72, 4.33, 38.82], [-3.93, 4.34, 37.27], [-1.27, 2.24, 37.2], [-6.8, 2.28, 36.65], [-0.65, 4.28, 35.98], [-7.76, 4.33, 35.94], [-4.78, 2.23, 35.12], [-2.3, 2.29, 35.09], [-5.76, 4.36, 34.37], [-1.65, 4.25, 33.88], [-8.48, 2.24, 33.65], [-4.14, 2.07, 32.24], [-6.39, 4.44, 32.08], [-1.18, 3.71, 31.74], [-7.35, 0.91, 30.33], [-9.51, 2.1, 30.75], [-2.94, 4.01, 30.2], [-5.61, 5.0, 29.96], [-2.02, 1.79, 29.62], [-1.59, 0.18, 53.79], [-8.94, 6.4, 53.72], [-3.71, 6.4, 52.49], [-6.46, 0.19, 52.35], [-1.02, 0.18, 51.58], [-7.03, 6.42, 51.1], [-9.54, 6.41, 50.9], [-3.02, 0.18, 50.23], [-5.48, 0.15, 50.21], [-2.04, 6.41, 49.47], [-6.04, 6.4, 48.94], [-8.64, 0.18, 48.85], [-3.93, 0.18, 47.33], [-1.27, 6.39, 47.26], [-6.8, 6.43, 46.71], [-0.65, 0.12, 46.03], [-7.76, 0.18, 46.0], [-4.78, 6.39, 45.18], [-2.3, 6.44, 45.14], [-5.75, 0.13, 44.47], [-1.68, 0.16, 43.92], [-8.61, 6.38, 43.85], [-3.81, 6.38, 42.3], [-6.48, 0.16, 42.23], [-0.95, 0.13, 41.68], [-7.09, 6.43, 41.01], [-9.58, 6.38, 40.97], [-2.97, 0.17, 40.15], [-5.44, 0.12, 40.11], [-2.0, 6.43, 39.44], [-6.07, 6.4, 38.89], [-8.72, 0.18, 38.82], [-3.93, 0.18, 37.27], [-1.27, 6.39, 37.2], [-6.8, 6.43, 36.65], [-0.65, 0.12, 35.98], [-7.76, 0.18, 35.94], [-4.78, 6.39, 35.12], [-2.3, 6.44, 35.09], [-5.78, 0.12, 34.52], [-1.67, 0.17, 33.84], [-8.73, 6.4, 33.83], [-3.68, 6.22, 32.3], [-6.54, 0.12, 32.32], [-0.97, 0.17, 31.53], [-7.03, 6.52, 31.22], [-9.38, 6.62, 30.83], [-3.28, 8.28, 30.21], [-5.45, 7.7, 29.45], [-1.07, 5.18, 29.67]], "relaxed_positions_A": [[-2.4, 1.39, 6.69], [-4.8, 2.77, 7.26], [-4.79, 0.0, 9.39], [-2.4, 1.38, 11.42], [-4.8, 2.77, 12.38], [-2.4, 1.38, 14.37], [-4.8, 2.77, 15.33], [-4.8, 0.0, 17.34], [-2.4, 1.38, 19.36], [-4.8, 2.77, 20.32], [-2.4, 1.38, 22.31], [-4.8, 2.77, 23.27], [-4.8, 0.03, 25.34], [-2.19, 1.46, 26.95], [-4.31, 2.89, 28.29], [-4.8, 5.54, 6.69], [-7.19, 6.92, 7.26], [-7.19, 4.16, 9.39], [-4.8, 5.54, 11.42], [-7.19, 6.92, 12.38], [-4.8, 5.54, 14.37], [-7.19, 6.92, 15.33], [-7.19, 4.15, 17.34], [-4.8, 5.54, 19.36], [-7.19, 6.92, 20.32], [-4.8, 5.54, 22.31], [-7.19, 6.92, 23.27], [-7.25, 4.14, 25.37], [-5.13, 5.69, 27.52], [-7.89, 6.87, 28.66], [-7.2, 1.39, 6.69], [-0.0, 2.77, 7.26], [-9.59, 0.0, 9.39], [-7.19, 1.38, 11.42], [0.0, 2.77, 12.38], [-7.19, 1.38, 14.37], [0.0, 2.77, 15.33], [0.0, 0.0, 17.34], [-7.19, 1.38, 19.36], [0.0, 2.77, 20.32], [-7.19, 1.38, 22.31], [0.0, 2.77, 23.27], [-9.47, 8.27, 25.29], [-6.9, 1.35, 27.76], [-9.43, 2.75, 28.33], [-0.0, 5.54, 6.69], [-2.4, 6.92, 7.26], [-2.39, 4.16, 9.39], [0.0, 5.54, 11.42], [-2.4, 6.92, 12.38], [0.0, 5.54, 14.37], [-2.4, 6.92, 15.33], [-2.4, 4.15, 17.34], [0.0, 5.54, 19.36], [-2.4, 6.92, 20.32], [0.0, 5.54, 22.31], [-2.4, 6.92, 23.27], [-2.45, 4.19, 25.16], [-0.21, 5.46, 27.15], [-2.53, 7.11, 28.2], [-1.57, 4.3, 53.8], [-8.91, 2.22, 53.72], [-3.69, 2.22, 52.5], [-6.43, 4.31, 52.35], [-1.0, 4.3, 51.59], [-7.01, 2.24, 51.11], [-9.52, 2.23, 50.91], [-3.0, 4.3, 50.23], [-5.46, 4.28, 50.22], [-2.02, 2.23, 49.48], [-6.02, 2.22, 48.95], [-8.62, 4.31, 48.86], [-3.91, 4.31, 47.34], [-1.25, 2.21, 47.27], [-6.78, 2.25, 46.72], [-0.63, 4.25, 46.04], [-7.74, 4.3, 46.01], [-4.76, 2.2, 45.19], [-2.28, 2.26, 45.15], [-5.72, 4.26, 44.48], [-1.66, 4.29, 43.93], [-8.59, 2.2, 43.85], [-3.79, 2.2, 42.31], [-6.45, 4.29, 42.23], [-0.92, 4.26, 41.69], [-7.07, 2.24, 41.01], [-9.55, 2.2, 40.98], [-2.95, 4.3, 40.16], [-5.42, 4.25, 40.12], [-1.98, 2.24, 39.45], [-6.04, 2.22, 38.9], [-8.7, 4.3, 38.83], [-3.91, 4.31, 37.28], [-1.25, 2.21, 37.21], [-6.78, 2.25, 36.66], [-0.63, 4.25, 35.98], [-7.74, 4.3, 35.95], [-4.76, 2.2, 35.13], [-2.28, 2.26, 35.09], [-5.79, 4.34, 34.4], [-1.66, 4.24, 33.89], [-8.5, 2.21, 33.65], [-4.13, 2.08, 32.24], [-6.4, 4.42, 32.11], [-1.16, 3.73, 31.75], [-7.37, 0.84, 30.37], [-9.5, 2.11, 30.75], [-2.96, 4.02, 30.2], [-5.56, 4.94, 30.01], [-2.02, 1.8, 29.65], [-1.57, 0.15, 53.8], [-8.91, 6.38, 53.72], [-3.69, 6.38, 52.5], [-6.43, 0.16, 52.35], [-1.0, 0.15, 51.59], [-7.01, 6.39, 51.11], [-9.52, 6.38, 50.91], [-3.0, 0.15, 50.23], [-5.46, 0.13, 50.22], [-2.02, 6.38, 49.48], [-6.02, 6.38, 48.95], [-8.62, 0.15, 48.86], [-3.91, 0.15, 47.34], [-1.25, 6.37, 47.27], [-6.78, 6.41, 46.72], [-0.63, 0.1, 46.04], [-7.74, 0.15, 46.01], [-4.76, 6.36, 45.19], [-2.28, 6.41, 45.15], [-5.72, 0.11, 44.48], [-1.66, 0.14, 43.93], [-8.59, 6.36, 43.85], [-3.79, 6.35, 42.31], [-6.45, 0.14, 42.23], [-0.92, 0.1, 41.69], [-7.07, 6.4, 41.01], [-9.55, 6.36, 40.98], [-2.95, 0.15, 40.16], [-5.42, 0.09, 40.12], [-1.98, 6.4, 39.45], [-6.04, 6.37, 38.9], [-8.7, 0.15, 38.83], [-3.91, 0.15, 37.28], [-1.25, 6.37, 37.21], [-6.78, 6.41, 36.66], [-0.63, 0.1, 35.98], [-7.74, 0.15, 35.95], [-4.76, 6.36, 35.13], [-2.28, 6.41, 35.09], [-5.8, 0.09, 34.56], [-1.67, 0.16, 33.84], [-8.72, 6.36, 33.8], [-3.68, 6.22, 32.31], [-6.5, 0.07, 32.34], [-0.97, 0.17, 31.53], [-7.03, 6.51, 31.16], [-9.36, 6.63, 30.8], [-3.27, 8.28, 30.23], [-5.43, 7.73, 29.47], [-1.06, 5.18, 29.69]], "largest_force_eV_per_A": 0.023}, "notes_on_the_results": {"warnings": ["In the slab of BaCu₂S₂, the elements' potentials have shifted from the bulk's by amounts that differ by 0.37 eV, and their mean places its edges.", "The joined cell has rearranged, moving an atom of Cu in BaCu₂S₂ by 1.6 Å, and another search could end elsewhere.", "The crystals have begun to react or mix, and the values include that. These atoms have lost at least half of their shortest bonds to their own crystal, and are bonded to the other: 1 Cu of BaCu₂S₂ (from S to Mg).", "Alone, the slab of BaCu₂S₂ has rearranged, moving an atom of Cu by 2.7 Å. Its bare levels are that slab's, and the work is measured against it.", "The comparison with measurements had no search of the whole zone, and took every spin–orbit shift from r²SCAN, so it doesn't test how the edges of SrMg₂Bi₂ are found here."]}, "run_times": ["structure search with the learned potential PET-MAD and D3 (160 atoms): 301 s on 16 vCPUs (AMD EPYC).", "r²SCAN+rVV10 potentials and edges of a bulk crystal in our DFT code, 2 runs (5 to 20 atoms): 5 to 8 s each on 16 vCPUs (AMD EPYC).", "HSE06 band edges of a bulk crystal in our DFT code (5 atoms): 10 s on 16 vCPUs (AMD EPYC).", "HSE06 band edges of a bulk crystal in our DFT code (20 atoms): 9 s on 60 vCPUs (AMD EPYC).", "r²SCAN+rVV10 relaxation of a slab in our DFT code, 7 runs (60 to 160 atoms): 132 to 679 s each on 16 vCPUs (Intel Xeon).", "r²SCAN+rVV10 single point of a slab in our DFT code, 7 runs (60 to 160 atoms): 37 to 293 s each on 16 vCPUs (Intel Xeon).", "HSE06 band edges of SrMg₂Bi₂, at listed points and over the zone, in our DFT code (5 atoms): 22 s on 16 vCPUs (Intel Xeon).", "HSE06 band edges of SrMg₂Bi₂ over the zone, without and with spin–orbit coupling, each started from r²SCAN, in our DFT code (5 atoms): 219 s on 16 vCPUs (Intel Xeon).", "HSE06 band edges of BaCu₂S₂, at listed points and over the zone, in our DFT code (20 atoms): 32 s on 16 vCPUs (AMD EPYC)."]}